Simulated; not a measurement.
{"series": "Wet etching by H₃O⁺ (hydrolysis), with no further water molecules: M(OH)₂(H₂O)–AsH₂", "what_changes": "the element M", "about": "These values are gathered from the members' own records, and the series may have further members that aren't given here. A pair of members is compared in the methods that have both. The methods disagree on it if two put it in opposite orders, each by more than any stated margin, and it's otherwise too close to tell if one is within that margin. Signs are counted likewise. A percentage is null where the mean size is within the margin. Agreement between methods doesn't show that they're right.", "quantities": [{"quantity": "the free-energy barrier at 25 °C, in kJ/mol, as the largest rise from the separate reactants, their complex or an intermediate", "methods_and_checks": ["Each cluster is a free molecule, whose name gives the bond that breaks after a dash, or as atoms 1 and 2 of its SMILES, and one step's rate isn't a film's etch rate. The functionals' values are def2-TZVPD single points by PySCF 2.15.1, in SMD water unless another continuum is named, on B3LYP-D4's structures, which a learned potential proposed, and with B3LYP-D4's vibrations. Any CCSD(T) is Psi4 1.11's DLPNO, with MP2's correction to the basis limit and ωB97M-V's solvation. The separate reactants are the cluster alone, and the etchant with its waters, each at 1 mol/L but for water, which is pure. Every method's barrier is along the path whose top is the lowest found by ωB97M-V, though it may start from a minimum beside that path, and every method's highest free energy is on that same path, which needn't be the lowest by the other methods. These calculations missed their check against measurements. ωB97M-V's barriers are 13 kJ/mol (17%) off on average for molecules in water, and order 49 of 53 clearly different pairs rightly, but its differences are about as far off as the measured ones are large. Against films' etch rates it's 27 kJ/mol (30%) off for Si, Ge and their compounds, and 44 (54%) too low for metals' oxides. It orders only 24 of 35 clear pairs of films rightly, and wrongly makes nitride faster than silica in dilute HF, and Ge slower than Si in H₂O₂.", "A metal starts with at most four neighbours here, fewer than it has in many solids, and so may react far more easily than its film. Its levels include its uptake of water, which is taken to be fast, so they aren't like for like with a nonmetal's. It can take up only the case's own few waters, which it shares with any second metal, so it may still have too few.", "The continuum alone hydrates a small ion too weakly, so with few waters the separate reactants lie too high, by tens of kJ/mol where there are none, and the levels above them are too low. The barrier can still be much higher, with so little water to carry a proton or hydrate the group that leaves.", "Water's own path also runs in such a bath, so a barrier above water's doesn't mean that this etchant slows the step."], "members": [{"member": "Ga(OH)₂(H₂O)–AsH₂", "note": "Hydrolysis.", "ωB97M-V": 79.1, "PBE0-D3(BJ)": 69.5, "r²SCAN-D4": 66.3, "LC-ωPBE-D3(BJ)": 62.6, "CCSD(T)": 84.7, "ωB97M-V in C-PCM": 91.3}, {"member": "In(OH)₂(H₂O)–AsH₂", "note": "Hydrolysis.", "ωB97M-V": 124.6, "PBE0-D3(BJ)": 107.0, "r²SCAN-D4": 108.9, "LC-ωPBE-D3(BJ)": 104.5, "CCSD(T)": 130.1, "ωB97M-V in C-PCM": 144.5}], "agreement": {"margin": 4.0, "all methods": {"on_each_member's_sign": {"agree": 2, "disagree": 0}, "on_each_pair's_order": {"agree": 1, "disagree": 0}}, "PBE0-D3(BJ) against ωB97M-V": {"on_each_member's_sign": {"agree": 2, "disagree": 0}, "on_each_pair's_order": {"agree": 1, "disagree": 0}, "mean_difference": -13.6, "mean_absolute_difference_as_percent_of_the_mean_size": 13.4, "mean_absolute_difference_in_changes_between_members_as_percent_of_their_mean_size": 17.6}, "r²SCAN-D4 against ωB97M-V": {"on_each_member's_sign": {"agree": 2, "disagree": 0}, "on_each_pair's_order": {"agree": 1, "disagree": 0}, "mean_difference": -14.2, "mean_absolute_difference_as_percent_of_the_mean_size": 14.0, "mean_absolute_difference_in_changes_between_members_as_percent_of_their_mean_size": 6.4}, "LC-ωPBE-D3(BJ) against ωB97M-V": {"on_each_member's_sign": {"agree": 2, "disagree": 0}, "on_each_pair's_order": {"agree": 1, "disagree": 0}, "mean_difference": -18.3, "mean_absolute_difference_as_percent_of_the_mean_size": 18.0, "mean_absolute_difference_in_changes_between_members_as_percent_of_their_mean_size": 7.9}, "CCSD(T) against ωB97M-V": {"on_each_member's_sign": {"agree": 2, "disagree": 0}, "on_each_pair's_order": {"agree": 1, "disagree": 0}, "mean_difference": 5.55, "mean_absolute_difference_as_percent_of_the_mean_size": 5.4, "mean_absolute_difference_in_changes_between_members_as_percent_of_their_mean_size": 0.2}, "ωB97M-V in C-PCM against ωB97M-V": {"on_each_member's_sign": {"agree": 2, "disagree": 0}, "on_each_pair's_order": {"agree": 1, "disagree": 0}, "mean_difference": 16.1, "mean_absolute_difference_as_percent_of_the_mean_size": 15.8, "mean_absolute_difference_in_changes_between_members_as_percent_of_their_mean_size": 16.9}}}, {"quantity": "the path's highest free energy above the separate reactants at 25 °C, in kJ/mol", "methods_and_checks": ["Each cluster is a free molecule, whose name gives the bond that breaks after a dash, or as atoms 1 and 2 of its SMILES, and one step's rate isn't a film's etch rate. The functionals' values are def2-TZVPD single points by PySCF 2.15.1, in SMD water unless another continuum is named, on B3LYP-D4's structures, which a learned potential proposed, and with B3LYP-D4's vibrations. Any CCSD(T) is Psi4 1.11's DLPNO, with MP2's correction to the basis limit and ωB97M-V's solvation. The separate reactants are the cluster alone, and the etchant with its waters, each at 1 mol/L but for water, which is pure. Every method's barrier is along the path whose top is the lowest found by ωB97M-V, though it may start from a minimum beside that path, and every method's highest free energy is on that same path, which needn't be the lowest by the other methods. These calculations missed their check against measurements. ωB97M-V's barriers are 13 kJ/mol (17%) off on average for molecules in water, and order 49 of 53 clearly different pairs rightly, but its differences are about as far off as the measured ones are large. Against films' etch rates it's 27 kJ/mol (30%) off for Si, Ge and their compounds, and 44 (54%) too low for metals' oxides. It orders only 24 of 35 clear pairs of films rightly, and wrongly makes nitride faster than silica in dilute HF, and Ge slower than Si in H₂O₂.", "A metal starts with at most four neighbours here, fewer than it has in many solids, and so may react far more easily than its film. Its levels include its uptake of water, which is taken to be fast, so they aren't like for like with a nonmetal's. It can take up only the case's own few waters, which it shares with any second metal, so it may still have too few.", "The continuum alone hydrates a small ion too weakly, so with few waters the separate reactants lie too high, by tens of kJ/mol where there are none, and the levels above them are too low. The barrier can still be much higher, with so little water to carry a proton or hydrate the group that leaves.", "Water's own path also runs in such a bath, so a barrier above water's doesn't mean that this etchant slows the step."], "members": [{"member": "Ga(OH)₂(H₂O)–AsH₂", "ωB97M-V": 15.6, "PBE0-D3(BJ)": 0.5, "r²SCAN-D4": 2.1, "LC-ωPBE-D3(BJ)": 0.9, "CCSD(T)": 23.2, "ωB97M-V in C-PCM": 13.0}, {"member": "In(OH)₂(H₂O)–AsH₂", "ωB97M-V": 25.3, "PBE0-D3(BJ)": 8.2, "r²SCAN-D4": 9.3, "LC-ωPBE-D3(BJ)": 7.6, "CCSD(T)": 34.7, "ωB97M-V in C-PCM": 23.5}], "agreement": {"margin": 4.0, "all methods": {"on_each_member's_sign": {"agree": 1, "disagree": 0, "too_close_to_tell": 1}, "on_each_pair's_order": {"agree": 1, "disagree": 0}}, "PBE0-D3(BJ) against ωB97M-V": {"on_each_member's_sign": {"agree": 1, "disagree": 0, "too_close_to_tell": 1}, "on_each_pair's_order": {"agree": 1, "disagree": 0}, "mean_difference": -16.1, "mean_absolute_difference_as_percent_of_the_mean_size": 78.7, "mean_absolute_difference_in_changes_between_members_as_percent_of_their_mean_size": 20.6}, "r²SCAN-D4 against ωB97M-V": {"on_each_member's_sign": {"agree": 1, "disagree": 0, "too_close_to_tell": 1}, "on_each_pair's_order": {"agree": 1, "disagree": 0}, "mean_difference": -14.8, "mean_absolute_difference_as_percent_of_the_mean_size": 72.1, "mean_absolute_difference_in_changes_between_members_as_percent_of_their_mean_size": 25.8}, "LC-ωPBE-D3(BJ) against ωB97M-V": {"on_each_member's_sign": {"agree": 1, "disagree": 0, "too_close_to_tell": 1}, "on_each_pair's_order": {"agree": 1, "disagree": 0}, "mean_difference": -16.2, "mean_absolute_difference_as_percent_of_the_mean_size": 79.2, "mean_absolute_difference_in_changes_between_members_as_percent_of_their_mean_size": 30.9}, "CCSD(T) against ωB97M-V": {"on_each_member's_sign": {"agree": 2, "disagree": 0}, "on_each_pair's_order": {"agree": 1, "disagree": 0}, "mean_difference": 8.5, "mean_absolute_difference_as_percent_of_the_mean_size": 41.6, "mean_absolute_difference_in_changes_between_members_as_percent_of_their_mean_size": 18.6}, "ωB97M-V in C-PCM against ωB97M-V": {"on_each_member's_sign": {"agree": 2, "disagree": 0}, "on_each_pair's_order": {"agree": 1, "disagree": 0}, "mean_difference": -2.2, "mean_absolute_difference_as_percent_of_the_mean_size": 10.8, "mean_absolute_difference_in_changes_between_members_as_percent_of_their_mean_size": 8.2}}}]}